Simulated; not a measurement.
{"material": "I4/m Nb₄N₅(100) on Pnma SrZnO₂(101)", "family": "metals on semiconductors and insulators", "design": {"substrate": "SrZnO2", "film": "Nb4N5", "fit": 1}, "method": "One abrupt interface between two stoichiometric slabs in vacuum, at 0 K, with the film strained to the substrate. Indices are on the axes of each space group's standard setting. Each crystal was relaxed beforehand in r²SCAN+rVV10 in VASP. The learned potential PET-MAD ranked its faces and endings, and with D3 chose the arrangement, and but for magnetic metals and some other magnets set the film's thinning and inner displacements and each slab's far face, which DFT holds as they are. r²SCAN+rVV10 in our DFT code (PAW, 480 eV, dipole correction) relaxed up to 6 Å on each side of the interface, and the same atoms of each slab alone, for up to three pairs of endings. The values are those of the pair with the highest work of separation less the cost of its two cuts, which is the potential's less what the bare slabs gain in DFT. Band edges are those of the unstrained bulk crystals in HSE06, plus any spin–orbit shift from r²SCAN in VASP, lined up by the atoms' potentials in each slab's middle, and followed to the interface along any field there.", "check_against_measurements": {"summary": "The barriers were compared with published measurements on 249 pairs, whatever face was measured and with a pair's two barriers related by its measured gap, and were 0.45 eV off for electrons and 0.53 for holes (root mean square), with the largest misses on wide gaps. Their differences between two substrates under one metal beat predicting none, though for electrons only narrowly without the gaps of over 5 eV, but those between two metals on one substrate didn't: they were 0.44 eV off against 0.38, though 70% of those measured at 0.2 eV or more had the right sign. The works were compared with those of 62 pairs, mostly from liquid drops on ceramics or glass and then raised by 28% (the median by which the solid metals' calculated surface energies exceed their liquids' measured surface tensions), and were 0.76 J/m² too high on average, most of all on nitrides, SiC and diamond, and their differences were worse than predicting none (1.04 against 0.54 J/m²). The dipole is unchecked. Where two metals' barriers were calculated to differ by 0.65 eV or more, the measured difference was typically a third of that, so a ranking of metals is the calculation's, and may not hold in real contacts. The 25 electron barriers that were calculated at 0.6 eV or less, with 1.5 eV or more for holes, were 0.5 eV too low on average. About a fifth of the library was added after this comparison: most of its magnets, ordered alloys and semimetals, every crystal of over 24 atoms, and those with Pr, Nd or a noble gas. Eleven electron barriers with those metals, seven of them Cr's, were then 0.77 eV off, or 0.43 without Cr on BN, which was 2.2 eV too low. Three more were stopped unfinished.", "properties": {"electron barrier": {"bar": "missed, with an error in a change of substrate of 0.63 eV, against a bar of 0.40 and 1.31 for predicting no change", "least_change_taken_as_resolved": "0.65 eV"}, "hole barrier": {"bar": "missed, with an error in a change of substrate of 0.80 eV, against a bar of 0.40 and 1.71 for predicting no change", "least_change_taken_as_resolved": "0.8 eV"}}, "failed": {"a barrier's change between two metals on one substrate": "an error of 0.44 eV, against a bar of 0.40 and 0.38 for predicting no change", "work of separation": "an error in a change of 1.04 J/m², against a bar of 0.45 and 0.54 for predicting no change"}}, "known_limit": "Against measurements of liquid metals on crystals with a gap, this method's works of separation did worse than predicting no change. They are those of ideal, clean faces, and can be many times the measured ones, above all on diamond, SiC and nitrides.", "warnings": ["Nothing tests how far the two crystals would react in time, or whether this interface could be grown. Other faces, endings or oxygen contents can give very different values."], "caution": "Some of these results are doubtful; see the notes after them.", "substrate": {"formula": "SrZnO2", "space_group": "Pnma", "lattice_lengths_A": [5.791, 3.333, 11.318], "face": "(101)", "cells_in_the_ending": 1, "outer_planes_before_relaxing": "Zn, SrO₂ at 0.6 Å, ZnO₂ at 1.2 Å, Sr at 1.9 Å", "on_the_relaxed_bare_face": "each element's outermost atom lies at a depth of 0.0 Å for Zn, 0.4 Å for O and 0.5 Å for Sr", "hse06_gap_eV": 3.86, "r2scan_rvv10_gap_without_spin_orbit_coupling_eV": 2.74, "spin_orbit_coupling_included": true, "bare_ionisation_energy_eV": 5.33, "bare_electron_affinity_eV": 1.48}, "film": {"formula": "Nb4N5", "space_group": "I4/m", "lattice_lengths_A": [6.866, 6.866, 4.275], "face": "(100)", "cells_in_the_ending": 1, "outer_planes_before_relaxing": "NbN, NbN at 0.8 Å, NbN at 1.4 Å, NbN at 2.1 Å", "on_the_relaxed_bare_face": "each element's outermost atom lies at a depth of 0.0 Å for N and 0.3 Å for Nb", "note": "The lattice lengths are the unstrained crystal's, and the bare levels the strained film's.", "bare_work_function_eV": 3.25}, "fit": "3 cells of Nb₄N₅(100) on 2 of SrZnO₂(101), with [010] along [010], in 84.7 Å² and 236 atoms; the film is strained by −0.9% and −2.9% in the plane and +1.5% along its normal", "values": {"electron_barrier_eV": 0.59, "hole_barrier_eV": 3.27, "work_of_separation_J_per_m2": 1.46, "shortest_distance_across_A": 2.09, "interface_dipole_eV": 1.19}, "standard_errors": {}, "definitions": {"electron_barrier_eV": "The substrate's conduction edge less the Fermi level.", "hole_barrier_eV": "The Fermi level less the substrate's valence edge.", "work_of_separation_J_per_m2": "The energy to part the interface into two relaxed slabs, with the film still strained.", "shortest_distance_across_A": "The shortest distance between an atom of the substrate and one of the film.", "interface_dipole_eV": "How far joining raises the film's levels against the substrate's, from where a common vacuum level puts them."}, "search": ["the learned potential PET-MAD, with D3's dispersion, relaxed 48 placings of 6 pairs of endings, and has a work of separation of 1.61 J/m² for this one", "SrZnO₂ ends, before relaxing and in one cell of its face, in Zn, SrO₂ at 0.6 Å, ZnO₂ at 1.2 Å, Sr at 1.9 Å", "Nb₄N₅ ends, before relaxing and in one cell of its face, in NbN, NbN at 0.8 Å, NbN at 1.4 Å, NbN at 2.1 Å"], "other_endings": ["in the same DFT with Nb₄N₅ ending in N, NbN at 0.7 Å, NbN at 1.4 Å, NbN at 2.0 Å, which ranks 0.06 J/m² behind: electron barrier 0.60 eV, hole barrier 3.25 eV, dipole +2.32 eV and work of separation 1.41 J/m², with a bare work function of 4.40 eV for Nb₄N₅ and N–Zn nearest across (its joined cell's furthest atom, of Zn, moved 1.42 Å; less sure, for a rearranged joined cell and the start of a reaction or of mixing)", "in the same DFT with SrZnO₂ ending in Sr, ZnO₂ at 0.7 Å, SrO₂ at 1.3 Å, Zn at 1.9 Å, which ranks 0.10 J/m² behind: electron barrier 1.06 eV, hole barrier 2.79 eV, dipole +0.96 eV and work of separation 1.40 J/m², with a bare ionisation energy of 5.09 eV for SrZnO₂ and Nb–O nearest across (its joined cell's furthest atom, of Sr, moved 0.85 Å)"], "bonding": "shortest distance across 2.09 Å (N–Zn, the film's atom first); contacts within 1.17 times their covalent radii and 0.7 Å of both atoms' shortest: N–Zn 1.2 per nm² at 2.09 Å, Nb–O 4.7 per nm² at 2.10–2.22 Å, N–Sr 3.5 per nm² at 2.57–3.02 Å, Nb–Zn 3.5 per nm² at 2.59–2.79 Å, Nb–Sr 2.4 per nm² at 3.19–4.17 Å", "structure": {"cell_A": [[6.666, 0.0, 0.0], [0.0, 12.714, 0.0], [0.0, 0.0, 48.0]], "symbols": "Zn Sr O O O O Zn Sr Sr Zn O O O O Sr Zn Zn Sr O O O O Zn Sr Sr Zn O O O O Sr Zn Zn Sr O O O O Zn Sr Sr Zn O O O O Sr Zn Zn Sr O O O O Zn Sr Sr Zn O O O O Sr Zn Zn Sr O O O O Zn Sr Sr Zn O O O O Sr Zn Zn Sr O O O O Zn Sr Sr Zn O O O O Sr Zn Zn Sr O O O O Zn Sr Sr Zn O O O O Sr Zn Zn Sr O O O O Zn Sr Sr Zn O O O O Sr Zn N N Nb N Nb Nb N Nb N N N Nb N Nb Nb N Nb N N N Nb N Nb Nb N Nb N N N Nb N Nb Nb N Nb N N N Nb N Nb Nb N Nb N N N Nb N Nb Nb N Nb N N N Nb N Nb Nb N Nb N N N Nb N Nb Nb N Nb N N N Nb N Nb Nb N Nb N N N Nb N Nb Nb N Nb N N N Nb N Nb Nb N Nb N N N Nb N Nb Nb N Nb N", "substrate_atoms": 128, "positions_from_the_learned_potential_A": [[2.5, 7.34, 7.01], [2.5, 0.73, 7.55], [2.5, 5.58, 7.57], [0.83, 8.26, 7.39], [0.83, 11.75, 7.91], [0.83, 2.61, 7.89], [2.5, 3.74, 7.98], [2.5, 9.91, 8.54], [0.83, 6.05, 9.36], [0.83, 12.22, 9.87], [2.5, 0.56, 10.07], [2.5, 4.25, 10.04], [2.5, 7.74, 10.39], [0.83, 10.41, 10.53], [0.83, 2.43, 10.63], [0.83, 8.5, 11.12], [2.5, 4.74, 11.91], [2.5, 10.81, 12.44], [2.5, 2.81, 12.52], [0.83, 5.5, 12.66], [0.83, 8.9, 13.04], [0.83, 12.67, 13.08], [2.5, 1.01, 13.26], [2.5, 7.11, 13.8], [0.83, 3.44, 14.42], [0.83, 9.54, 14.96], [2.5, 10.59, 15.14], [2.5, 1.65, 15.18], [2.5, 5.05, 15.55], [0.83, 7.74, 15.69], [0.83, 12.45, 15.78], [0.83, 5.81, 16.3], [2.5, 2.11, 17.07], [2.5, 8.18, 17.6], [2.5, 0.17, 17.68], [0.83, 2.86, 17.82], [0.83, 6.27, 18.19], [0.83, 10.03, 18.23], [2.5, 11.09, 18.41], [2.5, 4.47, 18.95], [0.83, 0.81, 19.58], [0.83, 6.9, 20.12], [2.5, 7.95, 20.29], [2.5, 11.72, 20.33], [2.5, 2.41, 20.71], [0.83, 5.1, 20.85], [0.83, 9.81, 20.93], [0.84, 3.18, 21.45], [2.51, 12.14, 22.21], [2.5, 5.45, 22.7], [2.54, 10.23, 22.97], [0.84, 0.16, 22.9], [0.86, 3.63, 23.43], [0.87, 7.41, 23.37], [2.53, 8.41, 23.33], [2.54, 1.8, 24.02], [0.77, 10.81, 24.7], [0.7, 4.13, 25.4], [2.53, 5.04, 25.82], [2.55, 9.04, 25.94], [2.36, 0.1, 25.88], [0.3, 2.58, 26.46], [0.82, 7.23, 25.8], [0.6, 0.65, 26.36], [5.83, 7.34, 7.01], [5.83, 0.73, 7.55], [5.83, 5.58, 7.57], [4.17, 8.26, 7.39], [4.17, 11.75, 7.91], [4.17, 2.61, 7.89], [5.83, 3.74, 7.98], [5.83, 9.91, 8.54], [4.17, 6.05, 9.36], [4.17, 12.22, 9.87], [5.83, 0.56, 10.07], [5.83, 4.25, 10.04], [5.83, 7.74, 10.39], [4.16, 10.41, 10.53], [4.17, 2.43, 10.63], [4.17, 8.5, 11.12], [5.83, 4.74, 11.91], [5.83, 10.81, 12.44], [5.83, 2.81, 12.52], [4.17, 5.5, 12.66], [4.17, 8.9, 13.04], [4.17, 12.67, 13.08], [5.83, 1.01, 13.26], [5.83, 7.11, 13.8], [4.17, 3.44, 14.42], [4.17, 9.54, 14.96], [5.83, 10.59, 15.14], [5.83, 1.65, 15.18], [5.83, 5.05, 15.55], [4.17, 7.74, 15.69], [4.17, 12.45, 15.78], [4.17, 5.81, 16.3], [5.83, 2.11, 17.07], [5.83, 8.18, 17.6], [5.83, 0.17, 17.68], [4.17, 2.86, 17.82], [4.17, 6.27, 18.19], [4.17, 10.03, 18.23], [5.83, 11.09, 18.41], [5.83, 4.47, 18.95], [4.17, 0.81, 19.58], [4.17, 6.9, 20.12], [5.83, 7.95, 20.29], [5.83, 11.72, 20.33], [5.83, 2.41, 20.71], [4.17, 5.1, 20.85], [4.17, 9.81, 20.93], [4.16, 3.18, 21.41], [5.8, 12.1, 22.22], [5.83, 5.53, 22.72], [5.85, 10.21, 22.8], [4.15, 0.22, 22.87], [4.16, 3.74, 23.28], [4.11, 7.33, 23.39], [5.74, 8.47, 23.56], [5.82, 1.79, 23.79], [4.07, 10.97, 25.12], [4.32, 4.12, 25.32], [5.83, 5.39, 25.36], [5.8, 8.95, 25.46], [5.86, 12.49, 25.5], [4.28, 2.29, 25.5], [4.23, 7.16, 25.95], [4.8, 1.05, 26.77], [4.7, 9.05, 40.99], [6.66, 11.17, 40.41], [6.53, 9.05, 40.3], [1.9, 9.05, 39.95], [1.86, 11.17, 39.53], [3.85, 9.05, 39.38], [3.9, 11.17, 38.99], [5.93, 11.17, 38.34], [5.88, 9.05, 38.4], [1.26, 11.16, 37.7], [3.27, 9.05, 37.03], [3.21, 11.17, 36.88], [5.21, 11.17, 36.22], [5.28, 0.57, 36.21], [0.6, 11.16, 35.71], [0.63, 9.05, 35.52], [2.7, 0.58, 34.96], [2.59, 11.17, 34.82], [4.61, 9.05, 34.2], [6.62, 11.16, 33.57], [6.51, 9.04, 33.43], [1.94, 9.05, 32.87], [1.99, 11.16, 32.72], [3.94, 9.04, 32.18], [4.02, 11.16, 32.16], [6.02, 11.2, 31.48], [6.03, 9.05, 31.38], [1.33, 11.14, 30.74], [3.36, 9.04, 29.93], [3.31, 11.15, 30.06], [5.32, 11.14, 29.32], [5.41, 0.57, 29.39], [0.72, 11.16, 28.9], [0.57, 9.02, 28.38], [2.65, 0.5, 28.07], [2.69, 11.13, 27.99], [4.7, 0.58, 40.99], [6.66, 2.69, 40.41], [6.53, 0.57, 40.3], [1.9, 0.57, 39.95], [1.86, 2.69, 39.53], [3.85, 0.58, 39.38], [3.9, 2.7, 38.99], [5.93, 2.69, 38.34], [5.88, 0.57, 38.4], [1.26, 2.69, 37.7], [3.27, 0.57, 37.03], [3.21, 2.69, 36.88], [5.21, 2.69, 36.22], [5.28, 4.81, 36.21], [0.6, 2.69, 35.71], [0.63, 0.58, 35.52], [2.7, 4.81, 34.96], [2.59, 2.69, 34.82], [4.61, 0.57, 34.2], [6.62, 2.69, 33.57], [6.51, 0.56, 33.43], [1.94, 0.58, 32.87], [1.97, 2.69, 32.7], [3.94, 0.58, 32.14], [4.0, 2.69, 32.09], [6.09, 2.66, 31.46], [6.03, 0.57, 31.39], [1.3, 2.7, 30.65], [3.29, 0.57, 30.04], [3.19, 2.69, 30.01], [5.32, 2.7, 29.35], [5.48, 4.79, 29.48], [0.66, 2.69, 28.56], [0.63, 0.52, 28.48], [2.51, 4.77, 27.96], [2.68, 2.7, 27.95], [4.7, 4.82, 40.99], [6.66, 6.93, 40.41], [6.53, 4.81, 40.3], [1.9, 4.81, 39.95], [1.86, 6.93, 39.53], [3.85, 4.82, 39.38], [3.9, 6.93, 38.99], [5.93, 6.93, 38.34], [5.88, 4.81, 38.4], [1.26, 6.92, 37.7], [3.27, 4.81, 37.03], [3.21, 6.93, 36.88], [5.21, 6.93, 36.22], [5.28, 9.05, 36.21], [0.6, 6.93, 35.71], [0.63, 4.81, 35.52], [2.7, 9.05, 34.96], [2.59, 6.93, 34.82], [4.61, 4.81, 34.2], [6.62, 6.92, 33.57], [6.51, 4.8, 33.43], [1.94, 4.8, 32.86], [2.0, 6.92, 32.74], [3.94, 4.8, 32.16], [4.01, 6.93, 32.17], [5.99, 6.92, 31.49], [6.03, 4.8, 31.36], [1.35, 6.91, 30.78], [3.36, 4.8, 29.91], [3.34, 6.92, 30.03], [5.31, 6.93, 29.25], [5.46, 9.04, 29.51], [0.73, 6.91, 28.97], [0.6, 4.85, 28.38], [2.47, 9.12, 27.97], [2.6, 6.95, 27.94]], "relaxed_positions_A": [[2.5, 7.34, 7.01], [2.5, 0.73, 7.55], [2.5, 5.58, 7.57], [0.83, 8.26, 7.39], [0.83, 11.75, 7.91], [0.83, 2.61, 7.89], [2.5, 3.74, 7.98], [2.5, 9.91, 8.54], [0.83, 6.05, 9.36], [0.83, 12.22, 9.87], [2.5, 0.56, 10.07], [2.5, 4.25, 10.04], [2.5, 7.74, 10.39], [0.83, 10.41, 10.53], [0.83, 2.43, 10.63], [0.83, 8.5, 11.12], [2.5, 4.74, 11.91], [2.5, 10.81, 12.44], [2.5, 2.81, 12.52], [0.83, 5.5, 12.66], [0.83, 8.9, 13.04], [0.83, 12.67, 13.08], [2.5, 1.01, 13.26], [2.5, 7.11, 13.8], [0.83, 3.44, 14.42], [0.83, 9.54, 14.96], [2.5, 10.59, 15.14], [2.5, 1.65, 15.18], [2.5, 5.05, 15.55], [0.83, 7.74, 15.69], [0.83, 12.45, 15.78], [0.83, 5.81, 16.3], [2.5, 2.11, 17.07], [2.5, 8.18, 17.6], [2.5, 0.17, 17.68], [0.83, 2.86, 17.82], [0.83, 6.27, 18.19], [0.83, 10.03, 18.23], [2.5, 11.09, 18.41], [2.5, 4.47, 18.95], [0.83, 0.81, 19.58], [0.83, 6.9, 20.12], [2.5, 7.95, 20.29], [2.5, 11.72, 20.33], [2.5, 2.41, 20.71], [0.83, 5.1, 20.85], [0.83, 9.81, 20.93], [0.84, 3.19, 21.46], [2.52, 12.15, 22.22], [2.52, 5.49, 22.73], [2.56, 10.26, 22.98], [0.84, 0.17, 22.88], [0.87, 3.64, 23.42], [0.91, 7.44, 23.36], [2.58, 8.45, 23.49], [2.56, 1.82, 24.0], [0.78, 10.83, 24.71], [0.72, 4.15, 25.4], [2.53, 4.99, 25.84], [2.58, 9.01, 25.92], [2.34, 0.14, 25.89], [0.25, 2.62, 26.48], [0.88, 7.24, 25.8], [0.56, 0.72, 26.28], [5.83, 7.34, 7.01], [5.83, 0.73, 7.55], [5.83, 5.58, 7.57], [4.17, 8.26, 7.39], [4.17, 11.75, 7.91], [4.17, 2.61, 7.89], [5.83, 3.74, 7.98], [5.83, 9.91, 8.54], [4.17, 6.05, 9.36], [4.17, 12.22, 9.87], [5.83, 0.56, 10.07], [5.83, 4.25, 10.04], [5.83, 7.74, 10.39], [4.16, 10.41, 10.53], [4.17, 2.43, 10.63], [4.17, 8.5, 11.12], [5.83, 4.74, 11.91], [5.83, 10.81, 12.44], [5.83, 2.81, 12.52], [4.17, 5.5, 12.66], [4.17, 8.9, 13.04], [4.17, 12.67, 13.08], [5.83, 1.01, 13.26], [5.83, 7.11, 13.8], [4.17, 3.44, 14.42], [4.17, 9.54, 14.96], [5.83, 10.59, 15.14], [5.83, 1.65, 15.18], [5.83, 5.05, 15.55], [4.17, 7.74, 15.69], [4.17, 12.45, 15.78], [4.17, 5.81, 16.3], [5.83, 2.11, 17.07], [5.83, 8.18, 17.6], [5.83, 0.17, 17.68], [4.17, 2.86, 17.82], [4.17, 6.27, 18.19], [4.17, 10.03, 18.23], [5.83, 11.09, 18.41], [5.83, 4.47, 18.95], [4.17, 0.81, 19.58], [4.17, 6.9, 20.12], [5.83, 7.95, 20.29], [5.83, 11.72, 20.33], [5.83, 2.41, 20.71], [4.17, 5.1, 20.85], [4.17, 9.81, 20.93], [4.16, 3.19, 21.43], [5.8, 12.1, 22.24], [5.84, 5.56, 22.75], [5.87, 10.2, 22.78], [4.15, 0.31, 22.75], [4.17, 3.76, 23.28], [4.14, 7.33, 23.44], [5.76, 8.48, 23.6], [5.81, 1.82, 23.76], [4.07, 10.92, 25.26], [4.37, 4.15, 25.39], [5.88, 5.42, 25.32], [5.85, 8.99, 25.47], [5.83, 12.51, 25.44], [4.28, 2.31, 25.48], [4.31, 7.16, 26.14], [4.69, 1.05, 26.74], [4.61, 9.0, 40.99], [6.56, 11.12, 40.41], [6.43, 8.99, 40.3], [1.8, 9.0, 39.95], [1.77, 11.11, 39.53], [3.75, 9.0, 39.38], [3.8, 11.12, 38.99], [5.83, 11.11, 38.34], [5.79, 9.0, 38.4], [1.16, 11.11, 37.7], [3.18, 9.0, 37.03], [3.12, 11.12, 36.88], [5.12, 11.12, 36.22], [5.18, 0.52, 36.21], [0.51, 11.11, 35.71], [0.53, 9.0, 35.52], [2.61, 0.52, 34.96], [2.5, 11.12, 34.82], [4.51, 9.0, 34.2], [6.52, 11.11, 33.58], [6.41, 8.99, 33.43], [1.82, 8.99, 32.86], [1.92, 11.11, 32.74], [3.82, 9.02, 32.19], [3.94, 11.14, 32.13], [5.95, 11.1, 31.48], [5.85, 9.0, 31.38], [1.24, 11.11, 30.77], [3.22, 8.97, 30.07], [3.18, 11.04, 30.03], [5.24, 11.12, 29.36], [5.4, 0.53, 29.39], [0.66, 11.05, 28.87], [0.52, 8.95, 28.39], [2.55, 0.44, 28.08], [2.65, 11.12, 27.92], [4.61, 0.53, 40.99], [6.56, 2.64, 40.41], [6.43, 0.52, 40.3], [1.8, 0.52, 39.95], [1.77, 2.64, 39.53], [3.75, 0.53, 39.38], [3.8, 2.64, 38.99], [5.83, 2.64, 38.34], [5.79, 0.52, 38.4], [1.16, 2.63, 37.7], [3.18, 0.52, 37.03], [3.12, 2.64, 36.88], [5.12, 2.64, 36.22], [5.18, 4.76, 36.21], [0.51, 2.64, 35.71], [0.53, 0.52, 35.52], [2.61, 4.76, 34.96], [2.5, 2.64, 34.82], [4.51, 0.52, 34.2], [6.52, 2.64, 33.58], [6.41, 0.51, 33.43], [1.83, 0.52, 32.86], [1.87, 2.64, 32.67], [3.84, 0.55, 32.21], [3.95, 2.62, 32.07], [6.05, 2.65, 31.42], [5.88, 0.52, 31.39], [1.22, 2.65, 30.63], [3.31, 0.52, 30.0], [3.13, 2.7, 30.0], [5.24, 2.62, 29.34], [5.34, 4.77, 29.33], [0.6, 2.72, 28.55], [0.48, 0.44, 28.35], [2.56, 4.69, 27.97], [2.64, 2.6, 27.93], [4.61, 4.77, 40.99], [6.56, 6.88, 40.41], [6.43, 4.76, 40.3], [1.8, 4.76, 39.95], [1.77, 6.88, 39.53], [3.75, 4.77, 39.38], [3.8, 6.88, 38.99], [5.83, 6.88, 38.34], [5.79, 4.76, 38.4], [1.16, 6.87, 37.7], [3.18, 4.76, 37.03], [3.12, 6.88, 36.88], [5.12, 6.88, 36.22], [5.18, 9.0, 36.21], [0.51, 6.87, 35.71], [0.53, 4.76, 35.52], [2.61, 9.0, 34.96], [2.5, 6.88, 34.82], [4.51, 4.76, 34.2], [6.52, 6.87, 33.58], [6.41, 4.75, 33.43], [1.82, 4.76, 32.86], [1.91, 6.87, 32.74], [3.82, 4.71, 32.19], [3.92, 6.87, 32.11], [5.9, 6.87, 31.42], [5.84, 4.74, 31.36], [1.27, 6.86, 30.78], [3.23, 4.77, 30.03], [3.26, 6.88, 29.98], [5.22, 6.86, 29.13], [5.34, 8.96, 29.38], [0.63, 6.86, 28.95], [0.56, 4.83, 28.41], [2.53, 9.11, 28.02], [2.49, 6.9, 27.94]], "largest_force_eV_per_A": 0.074}, "notes_on_the_results": {"warnings": ["The crystals have begun to react or mix, and the values include that. These atoms have lost at least half of their shortest bonds to their own crystal, and are bonded to the other: 1 O of SrZnO₂ (from Zn to Nb)."]}, "run_times": ["structure search with the learned potential PET-MAD and D3 (236 atoms): 542 s on 16 vCPUs (AMD EPYC).", "r²SCAN+rVV10 potentials and edges of a bulk crystal in our DFT code (16 atoms): 10 s on 16 vCPUs (Intel Xeon).", "HSE06 band edges of a bulk crystal in our DFT code (16 atoms): 8 s on 16 vCPUs (AMD EPYC).", "r²SCAN+rVV10 relaxation of a slab in our DFT code, 7 runs (108 to 236 atoms): 178 to 3,381 s each on 16 vCPUs (AMD EPYC, Intel Xeon).", "r²SCAN+rVV10 single point of a slab in our DFT code, 3 runs (236 atoms): 387 to 918 s each on 60 vCPUs (AMD EPYC, Intel Xeon).", "r²SCAN+rVV10 single point of a slab in our DFT code, 4 runs (108 to 128 atoms): 118 to 504 s each on 16 vCPUs (AMD EPYC, Intel Xeon)."]}